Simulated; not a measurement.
{"property": "segregation of a dopant, solute or vacancy to a planar fault", "host": "CdTe", "host_structure": "zinc-blende", "fault": "intrinsic stacking fault on (1 1 1)", "guest": "O on a site of Te, neutral", "series": ["Guests on sites of Te at the intrinsic stacking fault on (1 1 1) in zinc-blende CdTe"], "definition": "A segregation energy is that of the cell with the guest at a site, less that with it at the reference, 8.1 Å from the fault's middle. A negative one means that the fault binds the guest. The record is for this charge alone, which needn't be the stable one.", "method": "r²SCAN, with plane waves and PAW, in a fixed periodic cell of 120 sites, in which the faults lie 19 Å apart and the guest 16.1 Å from its images. The learned potential PET-MAD, which knows no charge, relaxed 20 starts, with the guest or its neighbours pushed off each site. r²SCAN relaxed every atom, from each ideal site, shaken and without symmetry. The plane waves faded out smoothly about a cutoff of 540 eV, with Gaussian smearing of 0.01 eV, and energies are taken to zero width. The k-mesh was 2×2×1, shifted off Γ. The DFT code's search for lower electronic states ran on each final structure, and included magnetic ones. HSE06 and PBEsol repeated the main sites as single points on r²SCAN's structures, at 510 and 510 eV. The structures were scaled by 0.990 for PBEsol, which brings the pure host to that functional's own volume. There is no spin–orbit coupling, and no vibration or temperature. Neighbours are listed out to 3.46 Å, or to 1.22 times the nearest one's distance if that is more.", "known_errors": "No segregation energy has been checked against a measurement. Wider or longer cells moved ten guests' energies by 0.003 eV (3%) on average, and at most by 0.019. A search with about three times the starts, and harder shakes, changed one of 32 cases drawn at random by over 0.01 eV: an interstitial H, by 0.08. None of those guests had a lone pair.", "segregation_energy_on_the_site_nearest_the_fault's_middle_eV": {"r2SCAN": -0.001, "HSE06": -0.008, "PBEsol": -0.004}, "agreement": "Every method is within 0.01 of zero.", "lowest_site_near_the_fault": {"height_ang": 3.32, "segregation_energy_eV": {"r2SCAN": -0.006, "HSE06": -0.013, "PBEsol": -0.01}}, "sites": [{"height_ang": -0.48, "segregation_energy_eV": {"r2SCAN": -0.001, "HSE06": -0.008, "PBEsol": -0.004}, "r2SCAN": {"without_the_guest": {"stacking": "hexagonal", "neighbours_ang": "4 Cd at 2.842", "bader_charge_e": -0.63}, "neighbours_ang": "4 Cd at 2.286", "move_off_the_site_ang": 0.02, "bader_charge_e": -1.2, "gap_on_a_mesh_that_misses_the_band_edges_eV": 1.55}}, {"height_ang": 3.32, "segregation_energy_eV": {"r2SCAN": -0.006, "HSE06": -0.013, "PBEsol": -0.01}, "r2SCAN": {"without_the_guest": {"stacking": "hexagonal", "neighbours_ang": "4 Cd at 2.841", "bader_charge_e": -0.62}, "neighbours_ang": "4 Cd at 2.286", "move_off_the_site_ang": 0.02, "bader_charge_e": -1.2, "gap_on_a_mesh_that_misses_the_band_edges_eV": 1.54}}, {"height_ang": -4.27, "segregation_energy_eV": {"r2SCAN": 0.013}, "r2SCAN": {"without_the_guest": {"stacking": "cubic", "neighbours_ang": "4 Cd at 2.841", "bader_charge_e": -0.62}, "neighbours_ang": "3 Cd at 2.286, 1 Cd at 2.288", "move_off_the_site_ang": 0.03, "bader_charge_e": -1.19, "gap_on_a_mesh_that_misses_the_band_edges_eV": 1.51}}, {"height_ang": 7.11, "segregation_energy_eV": {"r2SCAN": 0.009}, "r2SCAN": {"without_the_guest": {"stacking": "cubic", "neighbours_ang": "4 Cd at 2.839", "bader_charge_e": -0.62}, "neighbours_ang": "4 Cd at 2.285", "move_off_the_site_ang": 0.0, "bader_charge_e": -1.19, "gap_on_a_mesh_that_misses_the_band_edges_eV": 1.5}}, {"height_ang": -8.06, "role": "the reference", "stands_at_eV": 0.0, "r2SCAN": {"without_the_guest": {"stacking": "cubic", "neighbours_ang": "4 Cd at 2.839", "bader_charge_e": -0.62}, "neighbours_ang": "4 Cd at 2.285", "move_off_the_site_ang": 0.01, "bader_charge_e": -1.19, "gap_on_a_mesh_that_misses_the_band_edges_eV": 1.49}}], "change_in_the_fault's_energy_for_each_percent_of_those_sites_mJ_per_m2": {"about": "It's an estimate for dilute guests spread at random, with no segregation. One part sums the energies on the 3 atomic planes of Te nearest the fault, and is uncertain by about 0.2, from the reference alone. The other is from the fault's own stress, as each per cent changes the lattice by −0.25%, taken as alike along all axes.", "r2SCAN": -0.3, "its_parts": {"from_the_sites": 0.0, "from_the_lattice": -0.3}}, "relaxation_volume_at_the_reference_from_the_cell's_pressure_r2SCAN_ang3": -52.9, "clean_fault_r2SCAN": {"energy_mJ_per_m2": 9.3, "expansion_along_the_normal_ang": 0.017, "volume_for_each_site_ang3": 35.28}, "perfect_crystal_r2SCAN": {"space_group": "F-43m (216)", "unstrained_cell_to_which_the_indices_refer": {"a_ang": 6.558, "b_ang": 6.558, "c_ang": 6.558, "alpha": 90.0, "beta": 90.0, "gamma": 90.0}, "bulk_modulus_at_fixed_shape_and_sites_GPa": 40, "unstrained_gap_eV": 1.17}, "structures_r2SCAN": {"about": "The atoms are those nearest the guest, in Å from it, with z along the fault's normal.", "cell_ang": [[13.911, -8.031, 0.0], [0.0, 16.063, 0.0], [0.0, 0.0, 18.946]], "at_a_height_of_-0.48_ang": ["O 0.000 0.000 0.000", "Cd 0.001 0.000 -2.284", "Cd 1.869 1.079 0.756", "Cd -0.001 -2.158 0.756", "Cd -1.870 1.078 0.756", "Te 0.001 -2.567 -3.653", "Te 0.001 -2.582 3.643", "Te -2.223 1.285 -3.653", "Te -2.235 1.292 3.643", "Te 2.224 1.284 -3.653", "Te 2.237 1.291 3.643", "Te 2.237 3.873 0.004", "Te 4.473 0.001 0.003", "Te -2.236 -3.874 0.003", "Te 2.236 -3.874 0.004", "Te -4.473 0.001 0.003", "Te -2.237 3.874 0.004", "Cd 0.001 0.000 4.824"], "at_the_reference": ["O 0.000 0.000 0.000", "Cd 0.000 0.001 -2.282", "Cd -1.869 -1.079 0.757", "Cd 1.868 -1.078 0.756", "Cd 0.000 2.158 0.756", "Te 2.241 -1.294 3.630", "Te 0.000 2.588 3.630", "Te -2.242 -1.294 3.631", "Te 2.221 1.283 -3.649", "Te 0.001 -2.563 -3.650", "Te -2.219 1.283 -3.650", "Te 4.477 -0.012 0.009", "Te -2.250 -3.871 0.010", "Te 2.251 -3.870 0.009", "Te -4.477 -0.012 0.010", "Te 2.227 3.885 0.010", "Te -2.227 3.885 0.009"]}, "run_times": ["r²SCAN relaxation of the perfect crystal, in the DFT code (2 atoms): 9 s on 8 vCPUs (AMD EPYC).", "r²SCAN relaxation of a fault, with single points of it and of the perfect crystal, in the DFT code (10 atoms): 30 s on 16 vCPUs (AMD EPYC).", "a search of a guest's sites and forms on the learned potential PET-MAD (120 atoms): 43 s on 16 vCPUs (Intel Xeon).", "r²SCAN runs of the wide cell without a guest, in the DFT code, 2 runs (120 atoms): 62 to 125 s each on 16 vCPUs (AMD EPYC, AMD EPYC 9755).", "r²SCAN relaxation and single point of a guest at one site, in the DFT code, 5 runs (120 atoms): 536 to 1,078 s each on 16 vCPUs (AMD EPYC 9755, AMD EPYC 9R45).", "HSE06 single points on r²SCAN's structures, in the DFT code (120 atoms): 122 s on one H100.", "PBEsol search for the perfect crystal's volume, in the DFT code (2 atoms): 4 s on 8 vCPUs (AMD EPYC).", "PBEsol single points on r²SCAN's structures, in the DFT code, 3 runs (120 atoms): 247 to 320 s each on 16 vCPUs (Intel Xeon, Intel Xeon 6975P-C)."]}